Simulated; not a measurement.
{"formula": "Y2Pt3CuSn4", "space_group": "P-4m2", "property": "orbital make-up of the electronic states", "method": {"name": "r²SCAN, with Löwdin's projections of the states", "program": "our DFT code", "known_error": "In our tests on 61 crystals, our DFT code and VASP agreed within 0.05 eV on a centre and 1 point on a share nine times in ten, but another choice of orbitals often changes a share by 10 to 60% of itself, and typically moves a centre by 0.1 eV, or by 0.3 for an early metal's d and 0.7 for a metal's p."}, "notes": ["Our DFT code projects the states on free atoms' orbitals, made orthogonal by Löwdin's method, and our own script averages over energy, so counts and shares are approximate.", "A shell's centre is the mean energy of the middle 80% of its filled states, over all its element's atoms, and its marks are the means around their 10% and 90% points. Its count includes its share of the bonds, so a formally empty shell has one too.", "Energies are from the Fermi level, and states are counted down to −12 eV, or −17 for Y 4d, Sn 5s and Sn 5p. A shell may have gaps between its marks, so its centre is a mean and needn't be a level. Weight in a distant band can pull a mark far out, and the centre too.", "Densities of states are of both spins, and are converged to about 5%, except beside narrow peaks and in dips. Those at the Fermi level are averaged over about 0.1 eV, so beside a steep edge they take in its tail.", "The rest of the states lies in shells that aren't named, such as most elements' outer s, or in no orbital, as between the atoms. Most metals' empty p shells aren't projected on, so their neighbours' counts and shares take in part of that weight.", "The d shell of Y is wide enough to take in part of the neighbours' states, so its weight in the filled states and at the Fermi level can be too high.", "These states are calculated without spin–orbit coupling, which would split Pt 5d and Sn 5p."], "values": {"filled_shells": {"Y 4d": {"electrons_per_atom": 2.0, "centre_eV": -2.28, "lower_mark_eV": -6.8, "upper_mark_eV": -0.3}, "Pt 5d": {"electrons_per_atom": 9.1, "centre_eV": -3.77, "lower_mark_eV": -5.3, "upper_mark_eV": -2.0}, "Cu 3d": {"electrons_per_atom": 9.7, "centre_eV": -3.13, "lower_mark_eV": -4.0, "upper_mark_eV": -2.3}, "Sn 5s": {"electrons_per_atom": 1.4, "centre_eV": -8.2, "lower_mark_eV": -10.4, "upper_mark_eV": -2.8}, "Sn 5p": {"electrons_per_atom": 2.9, "centre_eV": -3.59, "lower_mark_eV": -6.8, "upper_mark_eV": -0.7}}, "states_at_the_fermi_level_per_eV_per_atom": 0.38, "mean_states_per_eV_per_atom_in_ranges_from_the_fermi_level": {"−1.5 to 0 eV": 0.53, "−0.3 to 0 eV": 0.43, "0 to 0.3 eV": 0.38, "0 to 1.5 eV": 0.33}, "shares_at_the_fermi_level_percent": {"Y 4d": 33, "Sn 5p": 33, "Pt 5d": 17, "Sn 5s": 4, "Cu 3d": 3, "the rest": 10}, "states_at_the_fermi_level_per_eV_per_atom_of_its_element": {"Y 4d": 0.63, "Pt 5d": 0.21, "Cu 3d": 0.11, "Sn 5s": 0.042, "Sn 5p": 0.32}}, "structure": {"cell": {"a": 4.402, "c": 11.043}, "sites": [["Y", "2g", 0, 0.5, 0.2332], ["Pt", "1a", 0, 0, 0], ["Pt", "2g", 0, 0.5, 0.637], ["Cu", "1b", 0.5, 0.5, 0], ["Sn", "1c", 0.5, 0.5, 0.5], ["Sn", "1d", 0, 0, 0.5], ["Sn", "2g", 0, 0.5, 0.8704]], "relaxed_in": "r²SCAN", "starting_structure": "a guess, made by putting other elements into a known structure and scaling its cell"}, "ground_state": {"method": "r²SCAN", "program": "our DFT code", "energy_above_hull_meV_per_atom": 98, "magnetic_order": "none"}, "notes_on_the_results": {"notes": ["Within 1.5 eV of the Fermi level the density of states, per eV and atom and averaged over about 0.1 eV, is highest (0.65) at −1.20 eV. Within 1.5 eV of the Fermi level it is lowest (0.21) at the upper end of that range."]}, "run_times": {"this_property": ["Our DFT code, r²SCAN single point with density of states (10 atoms, 256 k-points, 1,350-point k-mesh for the density of states): 48 s on 16 vCPUs (Intel Xeon)."]}}